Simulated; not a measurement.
{"property": "local vibrational modes of a defect", "host": "zinc-blende InP", "formula": "InP", "defect": "P on a site of In", "symbol": "P_In", "charge": "+1", "space_group_of_the_host": "F-43m", "series": ["Local modes of an atom on a site of In in zinc-blende InP", "Local modes of P_In in zinc-blende InP, by charge", "Local modes of P_In(+1) across hosts"], "method": "Every value is calculated by DFT, and not measured, in the plane-wave PAW program VASP 6.6.1, and is in the meta-GGA r²SCAN unless it's under another method's name. The cell has 64 sites, on the lattice of r²SCAN in our DFT code, with a shifted 2×2×2 k-mesh, a cutoff of 500 eV and the PAW files In_d and P_GW. Its charge has a uniform background, and its forces no correction for that. Each run began with a rough one in PBEsol, from neutral atoms, whose mismatch in charge can set off a BRMIX warning there. The form and spin that it starts from were the lowest at this charge in HSE06, in a search of many sites, shapes and spins in our DFT code, on an earlier build, in which this charge is stable for some Fermi levels. That leaves out states whose carrier spreads into the host's bands. Such a search misses a lower form in about 4% of cases. r²SCAN relaxed that start, and moved the light atom (P#1) by ±0.02 Å along three axes. The other force constants began as the perfect supercell's in r²SCAN, with guessed springs for new bonds. Those that a local mode needs were then calculated, by further moves along it, until at least 95% of it lay along calculated moves. That analysis is by our own code. To compare methods, r²SCAN, the screened hybrid HSE06 and the GGAs PBEsol and RPBE were each set to relax the defect in a cell of 64 sites with one k-point, and to move it there along the highest of those modes, up to three (only the highest of a degenerate set), allowing for a small change in their shape. All keep that one lattice. Each method's own would change its values. There is no dispersion term, spin–orbit coupling, temperature or zero-point expansion of the lattice.", "lab_check": "For modes of heavier atoms, r²SCAN passed a check against 45 measured lines in semiconductors, with none in an oxide. It found no mode for one. Its harmonic values of the rest were 2.0% off on average and 9% at worst, and its changes between defects in one host were 8% off, with the right sign in 269 of the 270 that were over 3%. HSE06 was about 2% off, and PBEsol and RPBE 3 to 4% too low. Over both H and heavier atoms, 45 isotope shifts were 4.6% off. Most of the measured lines were read in abstracts, reviews and tables, and no mode in a gap of the host's bands was among them.", "known_error": "No larger cell was tried in this host. In silicon, a cell of this size with this k-mesh mostly gave wavenumbers up to 3% lower than one of 216 sites, and another structure for H beside Pt or Ag. Harder PAW files at 950 eV changed 115 defects' modes by 0.5% on average and 7% at most. Moving every atom changed three defects' by at most 0.2%. A mode near a band's edge can count as local in one cell and not in another, and one can be missed if it's weakly localised, above all in a gap, or if it lies mostly on a displaced neighbour. Under 1,000 cm⁻¹ HSE06's values, which come from its forces, are now and then rough. ", "definitions": "A local mode here lies outside the perfect crystal's phonon bands (over 1% above their top, or in a gap and 2.5% clear of them), and has at least 30% of its kinetic energy on the light atoms and their neighbours. The defect's other atoms may have modes of their own, which are given apart, and only where they were calculated and lie over 2% above the bands. The point group is that of the atoms within about 3 Å of the defect, to 0.05 Å. Modes that it makes degenerate are given as one, at their mean, since the cell's shape and its k-points can split them, and can lower the point group too. Wavenumbers are harmonic unless they're called anharmonic, and are for each element's commonest isotope. Whether a mode shows in infrared absorption or Raman scattering isn't calculated. A light atom's force constants and own wavenumbers are with every other atom held, along its three principal axes, and aren't lines of a spectrum. Its quartiles are those of the wavenumbers among which its kinetic energy along that axis is shared once all atoms move. Inside the host's bands these are rough, since they rest mostly on the perfect crystal's force constants, and are no sharp lines. A small v is a vacancy.", "notes": ["In the search this charge was stable over less than 0.15 eV of Fermi levels in HSE06, so it may not occur in equilibrium.", "As r²SCAN relaxed it, a distance about the light atoms changed by 0.25 Å, so this may not be the searched form.", "A light atom's bond is 3.2% off that of the search, whose cell had 216 sites, so this cell may be too small for it.", "HSE06 has no value for a mode that may mix strongly with others in that method, or that it found unstable.", "PBEsol has no value for a mode that may mix strongly with others in that method, or that it found unstable.", "RPBE has no value for a mode that may mix strongly with others in that method, or that it found unstable."], "structure_in_r²SCAN": {"shape": "One P lies on a 4-fold site of In, with 4 P at 2.35 to 2.36 Å.", "point_group": "Td", "atoms_Å": {"P#1": "0.000 0.000 0.000", "P#2": "-1.358 -1.360 1.357", "P#3": "1.357 -1.360 -1.359", "P#4": "1.360 1.359 1.360", "P#5": "-1.362 1.359 -1.362"}, "largest_force_left_eV/Å": 0.009}, "electrons_in_r²SCAN": {"net_spin_μB": 1, "moments_in_the_atoms'_spheres_μB": {"P#1": 0.13, "P#2": 0.08, "P#3": 0.08, "P#4": 0.08, "P#5": 0.08}, "least_gap_within_one_spin_at_the_k_point_eV": 0.9, "energies_of_other_net_spins_above_it_unrelaxed_with_64_sites_and_one_k_point_eV": {"3 μB": 1.98}}, "top_of_the_host's_phonon_bands_in_r²SCAN": "341 cm⁻¹, from the force constants of a perfect cell of 216 sites. Those lack the long-range field of the longest longitudinal optical waves, which may lie higher, or in a gap. Without that field a gap among the optical bands can also close, and a mode in it then isn't listed.", "local_modes": [{"r²SCAN_wavenumber_cm⁻¹": 285, "degeneracy": 2, "split_in_this_cell_into_cm⁻¹": [285, 285], "lies": "in the gap between the host's phonon bands, from 179 to 295 cm⁻¹", "motion": "It's mostly a motion of other atoms, with under a tenth of its kinetic energy on P#1.", "shares_of_its_kinetic_energy": {"P#2": 0.18, "P#3": 0.17, "P#5": 0.14, "P#4": 0.12}, "by_method_with_64_sites_and_one_k_point_cm⁻¹": {"r²SCAN": 282, "HSE06": 286, "PBEsol": 275, "RPBE": 282}, "methods'_range_as_%_of_their_mean": 3.8}, {"r²SCAN_wavenumber_cm⁻¹": 275, "degeneracy": 3, "split_in_this_cell_into_cm⁻¹": [276, 276, 274], "lies": "in the gap between the host's phonon bands, from 179 to 295 cm⁻¹", "motion": "It's mostly a motion of other atoms, with under a tenth of its kinetic energy on P#1.", "shares_of_its_kinetic_energy": {"P#4": 0.24, "P#5": 0.22, "P#3": 0.2, "P#2": 0.19}, "by_method_with_64_sites_and_one_k_point_cm⁻¹": {"r²SCAN": 277, "HSE06": 280, "PBEsol": 268, "RPBE": 278}, "methods'_range_as_%_of_their_mean": 4.2}, {"r²SCAN_wavenumber_cm⁻¹": 249, "degeneracy": 1, "lies": "in the gap between the host's phonon bands, from 179 to 295 cm⁻¹", "motion": "It's mostly a motion of other atoms, with under a tenth of its kinetic energy on P#1.", "shares_of_its_kinetic_energy": {"P#3": 0.25, "P#2": 0.22, "P#4": 0.22, "P#5": 0.21}, "moves_for_a_longest_of_1": {"P#1": "0.00 0.13 0.12", "P#2": "-0.55 -0.48 0.59", "P#3": "0.54 -0.57 -0.61", "P#4": "0.50 0.57 0.53", "P#5": "-0.51 0.60 -0.46"}, "changes_of_bonds_with_those_moves": {"P#1–P#2": 0.94, "P#1–P#3": 1.14, "P#1–P#4": 0.77, "P#1–P#5": 0.9}, "note": "In a cell of 64 sites with one k-point it changed its shape, or by over 6%, so its value is less sure, and the methods aren't compared on it."}, {"r²SCAN_wavenumber_cm⁻¹": 228, "degeneracy": 3, "split_in_this_cell_into_cm⁻¹": [229, 228, 226], "lies": "in the gap between the host's phonon bands, from 179 to 295 cm⁻¹", "shares_of_its_kinetic_energy": {"P#1": 0.34, "P#4": 0.12, "P#2": 0.11, "P#5": 0.11, "P#3": 0.1}}], "light_atoms_in_r²SCAN": [{"atom": "P#1", "neighbours_Å": {"P#2": 2.353, "P#3": 2.353, "P#4": 2.355, "P#5": 2.357}, "principal_axes": [{"axis": "0.72 0.02 -0.70", "force_constant_eV/Å²": 7.98, "own_wavenumber_cm⁻¹": 265, "quartiles_cm⁻¹": [230, 230, 330]}, {"axis": "-0.15 -0.97 -0.19", "force_constant_eV/Å²": 7.92, "own_wavenumber_cm⁻¹": 264, "quartiles_cm⁻¹": [230, 230, 330]}, {"axis": "0.68 -0.24 0.69", "force_constant_eV/Å²": 7.86, "own_wavenumber_cm⁻¹": 263, "quartiles_cm⁻¹": [230, 230, 330]}]}], "bonds_by_method_with_64_sites_and_one_k_point_Å": {"mean from P#1 to P#2, P#3, P#4 and P#5": {"r²SCAN": 2.347, "HSE06": 2.346, "PBEsol": 2.339, "RPBE": 2.333}}, "host_crystal": {"primitive_cell_Å": ["2.9534 -2.9534 0.0000", "-2.9534 0.0000 -2.9533", "2.9534 2.9534 0.0000"], "supercell_matrices": {"64 sites": [[-2, -4, -2], [-2, 0, 2], [-2, 0, -2]]}}, "run_times": ["r²SCAN relaxation, force constants and local modes, in VASP, in the small cell, on a 2×2×2 k-mesh (64 atoms): 35,099 s on 32 vCPUs (Intel Xeon).", "r²SCAN relaxation and displacements, in VASP, in the small cell (64 atoms): 2,523 s on 16 vCPUs (AMD EPYC).", "HSE06 relaxation and displacements, in VASP, in the small cell (64 atoms): 5,150 s on 32 vCPUs (AMD EPYC).", "PBEsol relaxation and displacements, in VASP, in the small cell (64 atoms): 925 s on 16 vCPUs (Intel Xeon).", "RPBE relaxation and displacements, in VASP, in the small cell (64 atoms): 1,039 s on 16 vCPUs (AMD EPYC).", "r²SCAN single point at another spin, in VASP, in the small cell (64 atoms): 306 s on 16 vCPUs (AMD EPYC)."]}